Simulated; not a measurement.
{"material": "P-3m1 Ge₂Sb₂Te₅(0001) on Fddd Sc₂S₃(001)", "family": "junctions of semiconductors and insulators", "design": {"substrate": "Sc2S3", "film": "Ge2Sb2Te5", "fit": 1}, "method": "One abrupt interface between two stoichiometric slabs in vacuum, at 0 K, with the film strained to the substrate. Indices are on the axes of each space group's standard setting. Each crystal was relaxed beforehand in r²SCAN+rVV10 in VASP. The learned potential PET-MAD ranked its faces and endings, and with D3 chose the arrangement, and but for magnetic metals and some other magnets set the film's thinning and inner displacements and each slab's far face, which DFT holds as they are. r²SCAN+rVV10 in our DFT code (PAW, 480 eV, dipole correction) relaxed up to 6 Å on each side of the interface, and the same atoms of each slab alone, for up to three pairs of endings. The values are those of the pair with the highest work of separation less the cost of its two cuts, which is the potential's less what the bare slabs gain in DFT. Band edges are those of the unstrained bulk crystals in HSE06, plus any spin–orbit shift from r²SCAN in VASP, lined up by the atoms' potentials in each slab's middle, and followed to the interface along any field there.", "check_against_measurements": {"summary": "The valence offsets were compared with published measurements on 103 pairs, whatever face was measured, and the conduction offsets on 40, many of them derived from measured gaps. They were 0.91 and 0.93 eV off (root mean square). Half of the valence offsets were within 0.38 eV, but 19 missed by over 1 eV, and the worst by 3.9 eV. Sorted afterwards, those with a face that is said to be made neutral by a partly filled plane, or with a warning of a field, did no better than predicting no change, and those with a gap of over 6 eV were about 1.2 eV off. The work and the dipole are unchecked. About a fifth of the library was added after this comparison: most of its magnets, ordered alloys and semimetals, every crystal of over 24 atoms, and those with Pr, Nd or a noble gas.", "properties": {"valence offset": {"bar": "missed, with a mean error in a change of 0.92 eV, against a bar of 0.35 and 1.76 for predicting no change", "least_change_taken_as_resolved": "0.95 eV"}, "conduction offset": {"bar": "missed, with a mean error in a change of 0.70 eV, against a bar of 0.35 and 1.42 for predicting no change", "least_change_taken_as_resolved": "0.95 eV"}}}, "known_limit": "Our DFT code often warns that a k-mesh, which is shifted off Γ, lacks the crystal's symmetry. For 107 bulk crystals with that warning, the HSE06 gaps were within 0.1 eV of VASP's. Its effect on the slabs is untested.", "warnings": ["Spin–orbit coupling may close or invert Ge₂Sb₂Te₅'s gap, which these edges don't allow for, so they may be out by a few tenths of an eV.", "Ge₂Sb₂Te₅ is a small ordered cell, which stands for a crystal whose mixed atoms are usually disordered. Its gap and band edges may differ from a random one's by a few tenths of an eV.", "Nothing tests how far the two crystals would react in time, or whether this interface could be grown. Other faces, endings or oxygen contents can give very different values."], "substrate": {"formula": "Sc2S3", "space_group": "Fddd", "lattice_lengths_A": [7.385, 10.382, 22.053], "face": "(001)", "cells_in_the_ending": 1, "outer_planes_before_relaxing": "ScS₂, Sc₂S₂ at 1.8 Å", "on_the_relaxed_bare_face": "each element's outermost atom lies at a depth of 0.0 Å for S and 0.3 Å for Sc", "hse06_gap_eV": 1.93, "r2scan_rvv10_gap_without_spin_orbit_coupling_eV": 1.31, "spin_orbit_coupling_included": false, "bare_ionisation_energy_eV": 6.01, "bare_electron_affinity_eV": 4.08}, "film": {"formula": "Ge2Sb2Te5", "space_group": "P-3m1", "lattice_lengths_A": [4.243, 4.243, 17.33], "face": "(0001)", "cells_in_the_ending": 1, "outer_planes_before_relaxing": "Te, Sb at 1.7 Å", "on_the_relaxed_bare_face": "each element's outermost atom lies at a depth of 0.0 Å for Te, 1.7 Å for Sb and 5.3 Å for Ge", "note": "The lattice lengths are the unstrained crystal's, and the bare levels the strained film's.", "hse06_gap_eV": 0.33, "r2scan_rvv10_gap_without_spin_orbit_coupling_eV": 0.37, "spin_orbit_coupling_included": true, "bare_ionisation_energy_eV": 4.82, "bare_electron_affinity_eV": 4.48}, "fit": "7 cells of Ge₂Sb₂Te₅(0001) on 3 of Sc₂S₃(001), with [1-100] along [100], in 115.0 Å² and 246 atoms; the film is strained by +4.9% and +0.5% in the plane and −2.5% along its normal", "values": {"valence_offset_eV": 0.92, "conduction_offset_eV": -0.68, "work_of_separation_J_per_m2": 0.37, "shortest_distance_across_A": 3.2, "interface_dipole_eV": -0.27, "alignment": "straddling (type I), with the lower conduction edge in Ge₂Sb₂Te₅ and the higher valence edge in Ge₂Sb₂Te₅"}, "standard_errors": {}, "definitions": {"valence_offset_eV": "The film's valence edge less the substrate's.", "conduction_offset_eV": "The film's conduction edge less the substrate's.", "work_of_separation_J_per_m2": "The energy to part the interface into two relaxed slabs, with the film still strained.", "shortest_distance_across_A": "The shortest distance between an atom of the substrate and one of the film.", "interface_dipole_eV": "How far joining raises the film's levels against the substrate's, from where a common vacuum level puts them."}, "search": ["the learned potential PET-MAD, with D3's dispersion, relaxed 32 placings, and has a work of separation of 0.43 J/m² for this one", "Sc₂S₃ ends, before relaxing and in one cell of its face, in ScS₂, Sc₂S₂ at 1.8 Å", "Ge₂Sb₂Te₅ ends, before relaxing and in one cell of its face, in Te, Sb at 1.7 Å"], "other_endings": [], "bonding": "shortest distance across 3.20 Å (Te–Sc, the film's atom first); contacts within 1.17 times their covalent radii and 0.7 Å of both atoms' shortest: Te–Sc 4.3 per nm² at 3.20–3.45 Å", "structure": {"cell_A": [[-4.281, 6.018, 0.0], [-10.55, -12.036, 0.0], [0.0, 0.0, 67.2]], "symbols": "Sc S S Sc S S Sc S S Sc Sc S S Sc S S Sc S S Sc Sc S S Sc S S Sc S S Sc Sc S S Sc S S Sc S S Sc Sc S S Sc S S Sc S S Sc Sc S S Sc S S Sc S S Sc Sc S S Sc S S Sc S S Sc Sc S S Sc S S Sc S S Sc Sc S S Sc S S Sc S S Sc Sc S S Sc S S Sc S S Sc Sc S S Sc S S Sc S S Sc Sc S S Sc S S Sc S S Sc Te Sb Te Ge Te Ge Te Sb Te Te Sb Te Ge Te Ge Te Sb Te Te Sb Te Ge Te Ge Te Sb Te Te Sb Te Ge Te Ge Te Sb Te Te Sb Te Ge Te Ge Te Sb Te Te Sb Te Ge Te Ge Te Sb Te Te Sb Te Ge Te Ge Te Sb Te Te Sb Te Ge Te Ge Te Sb Te Te Sb Te Ge Te Ge Te Sb Te Te Sb Te Ge Te Ge Te Sb Te Te Sb Te Ge Te Ge Te Sb Te Te Sb Te Ge Te Ge Te Sb Te Te Sb Te Ge Te Ge Te Sb Te Te Sb Te Ge Te Ge Te Sb Te", "substrate_atoms": 120, "positions_from_the_learned_potential_A": [[-4.23, -3.0, 7.05], [-2.26, -1.59, 6.79], [-6.2, -4.43, 6.79], [-5.33, 3.01, 8.53], [-7.46, 1.5, 8.66], [-5.29, -1.5, 8.66], [-3.19, 0.0, 8.56], [-6.33, -4.45, 10.39], [-2.13, -1.57, 10.39], [-4.23, -3.01, 10.51], [-5.33, 3.01, 12.27], [-5.3, -1.57, 12.33], [-7.44, 1.57, 12.33], [-6.37, 0.0, 14.06], [-2.08, -1.55, 14.12], [-6.38, -4.47, 14.12], [-4.23, -3.01, 14.17], [-7.38, 1.48, 15.9], [-5.36, -1.48, 15.9], [-5.33, 3.01, 15.96], [-6.37, 0.0, 17.78], [-6.41, -4.49, 17.84], [-2.05, -1.53, 17.84], [-5.27, -6.02, 19.58], [-5.33, -1.46, 19.63], [-7.41, 1.46, 19.63], [-7.42, -3.01, 19.68], [-2.12, -1.44, 21.42], [-6.34, -4.58, 21.42], [-6.37, 0.0, 21.47], [-9.56, -0.0, 23.26], [-7.46, 1.45, 23.32], [-5.29, -1.43, 23.33], [-4.23, -2.99, 25.12], [-6.34, -4.51, 25.09], [-2.15, -1.49, 25.13], [-6.37, 0.02, 25.18], [-5.2, -1.44, 26.87], [-7.56, 1.49, 26.9], [-3.17, 0.0, 26.83], [-12.69, -9.02, 7.05], [-10.72, -7.61, 6.79], [-4.11, 1.59, 6.79], [-9.51, -9.03, 8.53], [-1.09, 1.5, 8.66], [-13.75, -7.52, 8.66], [-11.65, -6.02, 8.56], [-4.24, 1.57, 10.39], [-10.59, -7.59, 10.39], [-2.14, 3.01, 10.51], [-9.51, -9.03, 12.27], [-3.21, 4.45, 12.33], [-11.62, -10.47, 12.33], [-0.0, 0.0, 14.06], [-10.54, -7.57, 14.12], [-4.29, 1.55, 14.12], [-2.14, 3.01, 14.17], [-11.56, -10.55, 15.9], [-3.27, 4.54, 15.9], [-9.51, -9.03, 15.96], [-0.0, 0.0, 17.78], [-4.32, 1.53, 17.84], [-10.51, -7.54, 17.84], [-3.19, 0.0, 19.58], [-3.24, 4.56, 19.63], [-1.04, 1.46, 19.63], [-5.33, 3.01, 19.68], [-10.58, -7.46, 21.42], [-4.26, 1.44, 21.42], [-0.0, 0.0, 21.47], [-3.19, -0.0, 23.27], [-1.08, 1.43, 23.32], [-13.73, -7.48, 23.31], [-12.66, -9.05, 25.12], [-4.21, 1.48, 25.14], [-10.61, -7.5, 25.14], [-4.28, 5.98, 25.16], [-13.68, -7.55, 26.87], [-1.12, 1.44, 26.87], [-11.67, -6.06, 26.86], [-10.6, -3.0, 7.05], [-8.63, -1.59, 6.79], [-12.57, -4.43, 6.79], [-7.42, -3.01, 8.53], [-9.55, -4.51, 8.66], [-7.38, -7.52, 8.66], [-5.28, -6.02, 8.56], [-12.7, -4.45, 10.39], [-8.5, -1.57, 10.39], [-10.6, -3.01, 10.51], [-7.42, -3.01, 12.27], [-7.39, -7.59, 12.33], [-9.53, -4.45, 12.33], [-8.46, -6.02, 14.06], [-8.45, -1.55, 14.12], [-12.75, -4.47, 14.12], [-10.6, -3.01, 14.17], [-9.47, -4.54, 15.9], [-7.45, -7.5, 15.9], [-7.42, -3.01, 15.96], [-8.46, -6.02, 17.78], [-12.78, -4.49, 17.84], [-8.42, -1.53, 17.84], [-11.65, -6.02, 19.58], [-7.42, -7.48, 19.63], [-9.5, -4.56, 19.63], [-9.51, -9.03, 19.68], [-8.49, -1.44, 21.42], [-12.72, -4.58, 21.42], [-8.46, -6.02, 21.47], [-11.65, -6.02, 23.27], [-9.56, -4.57, 23.33], [-7.38, -7.46, 23.33], [-10.61, -3.01, 25.16], [-12.69, -4.56, 25.15], [-8.53, -1.45, 25.16], [-8.48, -6.02, 25.16], [-7.3, -7.44, 26.91], [-9.65, -4.59, 26.88], [-5.32, -5.94, 26.79], [-11.35, -5.52, 60.41], [-12.6, -7.84, 58.75], [-13.92, -5.73, 56.78], [-11.64, -5.49, 55.12], [-12.52, -7.7, 53.42], [-14.18, -5.78, 51.72], [-11.46, -5.42, 50.1], [-12.72, -7.74, 48.12], [-14.04, -5.69, 46.47], [-11.45, -5.47, 43.48], [-12.67, -7.78, 41.82], [-13.98, -5.72, 39.85], [-11.64, -5.49, 38.22], [-12.52, -7.7, 36.53], [-14.18, -5.78, 34.83], [-11.5, -5.41, 33.06], [-12.62, -7.59, 31.1], [-13.79, -5.48, 29.46], [-7.72, -2.94, 60.41], [-8.97, -5.26, 58.75], [-10.3, -3.15, 56.78], [-8.02, -2.91, 55.12], [-8.89, -5.13, 53.42], [-10.55, -3.2, 51.72], [-7.84, -2.84, 50.1], [-9.09, -5.16, 48.12], [-10.41, -3.11, 46.47], [-7.83, -2.9, 43.48], [-9.04, -5.2, 41.82], [-10.36, -3.14, 39.85], [-8.02, -2.91, 38.22], [-8.89, -5.13, 36.53], [-10.55, -3.2, 34.83], [-7.8, -2.82, 33.14], [-9.12, -5.09, 31.17], [-10.34, -2.96, 29.63], [-7.4, -7.24, 60.41], [-8.64, -9.56, 58.75], [-9.97, -7.45, 56.78], [-7.69, -7.21, 55.12], [-8.56, -9.42, 53.42], [-10.22, -7.5, 51.72], [-7.51, -7.14, 50.1], [-8.77, -9.46, 48.12], [-10.09, -7.41, 46.47], [-7.5, -7.19, 43.48], [-8.71, -9.5, 41.82], [-10.03, -7.44, 39.85], [-7.69, -7.21, 38.22], [-8.56, -9.42, 36.53], [-10.22, -7.5, 34.83], [-7.51, -7.07, 33.26], [-8.7, -9.39, 31.23], [-10.11, -7.31, 29.46], [-4.1, -0.36, 60.41], [-5.35, -2.68, 58.75], [-6.67, -0.57, 56.78], [-4.39, -0.33, 55.12], [-5.26, -2.55, 53.42], [-6.93, -0.62, 51.72], [-4.21, -0.26, 50.1], [-5.47, -2.58, 48.12], [-6.79, -0.53, 46.47], [-4.2, -0.32, 43.48], [-5.42, -2.62, 41.82], [-6.73, -0.57, 39.85], [-4.39, -0.33, 38.22], [-5.26, -2.55, 36.53], [-6.93, -0.62, 34.83], [-4.19, -0.19, 33.09], [-5.46, -2.53, 31.14], [-6.88, -0.49, 29.63], [-8.05, 1.36, 60.41], [-9.3, -0.96, 58.75], [-6.34, -4.87, 56.78], [-4.06, -4.63, 55.12], [-9.22, -0.83, 53.42], [-6.6, -4.92, 51.72], [-8.16, 1.46, 50.1], [-9.42, -0.86, 48.12], [-6.46, -4.83, 46.47], [-8.15, 1.4, 43.48], [-9.37, -0.9, 41.82], [-6.4, -4.86, 39.85], [-4.06, -4.63, 38.22], [-9.22, -0.83, 36.53], [-6.6, -4.92, 34.83], [-8.18, 1.51, 33.25], [-9.4, -0.78, 31.32], [-6.46, -4.78, 29.51], [-11.02, -9.81, 60.41], [-1.72, -0.1, 58.75], [-3.04, 2.01, 56.78], [-11.31, -9.79, 55.12], [-1.64, 0.03, 53.42], [-3.3, 1.96, 51.72], [-11.13, -9.72, 50.1], [-1.84, -0.0, 48.12], [-3.16, 2.05, 46.47], [-11.13, -9.77, 43.48], [-1.79, -0.04, 41.82], [-3.11, 2.01, 39.85], [-11.31, -9.79, 38.22], [-1.64, 0.03, 36.53], [-3.3, 1.96, 34.83], [-11.09, -9.65, 33.16], [-1.94, 0.03, 31.16], [-3.37, 1.97, 29.47], [-4.43, 3.94, 60.41], [-5.67, 1.62, 58.75], [-2.72, -2.29, 56.78], [-4.72, 3.97, 55.12], [-5.59, 1.75, 53.42], [-2.97, -2.34, 51.72], [-4.54, 4.04, 50.1], [-5.79, 1.72, 48.12], [-2.83, -2.25, 46.47], [-4.53, 3.98, 43.48], [-5.74, 1.68, 41.82], [-2.78, -2.29, 39.85], [-4.72, 3.97, 38.22], [-5.59, 1.75, 36.53], [-2.97, -2.34, 34.83], [-4.51, 4.09, 33.14], [-5.79, 1.78, 31.18], [-2.82, -2.11, 29.45]], "relaxed_positions_A": [[-4.23, -3.0, 7.05], [-2.26, -1.59, 6.79], [-6.2, -4.43, 6.79], [-5.33, 3.01, 8.53], [-7.46, 1.5, 8.66], [-5.29, -1.5, 8.66], [-3.19, 0.0, 8.56], [-6.33, -4.45, 10.39], [-2.13, -1.57, 10.39], [-4.23, -3.01, 10.51], [-5.33, 3.01, 12.27], [-5.3, -1.57, 12.33], [-7.44, 1.57, 12.33], [-6.37, 0.0, 14.06], [-2.08, -1.55, 14.12], [-6.38, -4.47, 14.12], [-4.23, -3.01, 14.17], [-7.38, 1.48, 15.9], [-5.36, -1.48, 15.9], [-5.33, 3.01, 15.96], [-6.37, 0.0, 17.78], [-6.41, -4.49, 17.84], [-2.05, -1.53, 17.84], [-5.27, -6.02, 19.58], [-5.33, -1.46, 19.63], [-7.41, 1.46, 19.63], [-7.42, -3.01, 19.68], [-2.12, -1.44, 21.42], [-6.34, -4.58, 21.42], [-6.37, 0.0, 21.47], [-9.56, -0.0, 23.24], [-7.46, 1.45, 23.33], [-5.3, -1.43, 23.33], [-4.24, -2.99, 25.11], [-6.34, -4.5, 25.09], [-2.14, -1.49, 25.11], [-6.37, 0.02, 25.19], [-5.19, -1.43, 26.88], [-7.55, 1.49, 26.91], [-3.16, 0.01, 26.79], [-12.69, -9.02, 7.05], [-10.72, -7.61, 6.79], [-4.11, 1.59, 6.79], [-9.51, -9.03, 8.53], [-1.09, 1.5, 8.66], [-13.75, -7.52, 8.66], [-11.65, -6.02, 8.56], [-4.24, 1.57, 10.39], [-10.59, -7.59, 10.39], [-2.14, 3.01, 10.51], [-9.51, -9.03, 12.27], [-3.21, 4.45, 12.33], [-11.62, -10.47, 12.33], [0.0, 0.0, 14.06], [-10.54, -7.57, 14.12], [-4.29, 1.55, 14.12], [-2.14, 3.01, 14.17], [-11.56, -10.55, 15.9], [-3.27, 4.54, 15.9], [-9.51, -9.03, 15.96], [0.0, 0.0, 17.78], [-4.32, 1.53, 17.84], [-10.51, -7.54, 17.84], [-3.19, 0.0, 19.58], [-3.24, 4.56, 19.63], [-1.04, 1.46, 19.63], [-5.33, 3.01, 19.68], [-10.58, -7.46, 21.42], [-4.26, 1.44, 21.42], [0.0, 0.0, 21.47], [-3.18, 0.0, 23.24], [-1.07, 1.43, 23.32], [-13.73, -7.48, 23.32], [-12.66, -9.05, 25.11], [-4.21, 1.48, 25.13], [-10.61, -7.5, 25.13], [-4.28, 5.98, 25.16], [-13.67, -7.55, 26.88], [-1.12, 1.43, 26.87], [-11.68, -6.05, 26.83], [-10.6, -3.0, 7.05], [-8.63, -1.59, 6.79], [-12.57, -4.43, 6.79], [-7.42, -3.01, 8.53], [-9.55, -4.51, 8.66], [-7.38, -7.52, 8.66], [-5.28, -6.02, 8.56], [-12.7, -4.45, 10.39], [-8.5, -1.57, 10.39], [-10.6, -3.01, 10.51], [-7.42, -3.01, 12.27], [-7.39, -7.59, 12.33], [-9.53, -4.45, 12.33], [-8.46, -6.02, 14.06], [-8.45, -1.55, 14.12], [-12.75, -4.47, 14.12], [-10.6, -3.01, 14.17], [-9.47, -4.54, 15.9], [-7.45, -7.5, 15.9], [-7.42, -3.01, 15.96], [-8.46, -6.02, 17.78], [-12.78, -4.49, 17.84], [-8.42, -1.53, 17.84], [-11.65, -6.02, 19.58], [-7.42, -7.48, 19.63], [-9.5, -4.56, 19.63], [-9.51, -9.03, 19.68], [-8.49, -1.44, 21.42], [-12.72, -4.58, 21.42], [-8.46, -6.02, 21.47], [-11.65, -6.02, 23.25], [-9.55, -4.57, 23.34], [-7.38, -7.46, 23.34], [-10.61, -3.0, 25.16], [-12.69, -4.55, 25.15], [-8.53, -1.46, 25.15], [-8.48, -6.02, 25.17], [-7.29, -7.43, 26.92], [-9.66, -4.59, 26.9], [-5.31, -5.93, 26.77], [-11.36, -5.53, 60.43], [-12.6, -7.85, 58.77], [-13.93, -5.74, 56.8], [-11.65, -5.5, 55.14], [-12.52, -7.72, 53.44], [-14.18, -5.79, 51.74], [-11.47, -5.43, 50.12], [-12.73, -7.75, 48.14], [-14.05, -5.7, 46.49], [-11.46, -5.49, 43.5], [-12.67, -7.79, 41.84], [-13.99, -5.74, 39.87], [-11.65, -5.5, 38.24], [-12.52, -7.72, 36.54], [-14.18, -5.79, 34.84], [-11.48, -5.4, 33.13], [-12.66, -7.6, 31.15], [-13.79, -5.48, 29.46], [-7.73, -2.95, 60.43], [-8.98, -5.27, 58.77], [-10.3, -3.16, 56.8], [-8.02, -2.92, 55.14], [-8.9, -5.14, 53.44], [-10.56, -3.21, 51.74], [-7.84, -2.85, 50.12], [-9.1, -5.17, 48.14], [-10.42, -3.12, 46.49], [-7.83, -2.91, 43.5], [-9.05, -5.21, 41.84], [-10.36, -3.16, 39.87], [-8.02, -2.92, 38.24], [-8.9, -5.14, 36.54], [-10.56, -3.21, 34.84], [-7.8, -2.8, 33.18], [-9.15, -5.1, 31.19], [-10.34, -2.95, 29.65], [-7.4, -7.25, 60.43], [-8.65, -9.57, 58.77], [-9.98, -7.46, 56.8], [-7.69, -7.22, 55.14], [-8.57, -9.44, 53.44], [-10.23, -7.51, 51.74], [-7.52, -7.15, 50.12], [-8.77, -9.47, 48.14], [-10.09, -7.42, 46.49], [-7.51, -7.21, 43.5], [-8.72, -9.51, 41.84], [-10.04, -7.46, 39.87], [-7.69, -7.22, 38.24], [-8.57, -9.44, 36.54], [-10.23, -7.51, 34.84], [-7.5, -7.1, 33.29], [-8.73, -9.4, 31.25], [-10.1, -7.31, 29.5], [-4.1, -0.37, 60.43], [-5.35, -2.69, 58.77], [-6.68, -0.59, 56.8], [-4.4, -0.34, 55.14], [-5.27, -2.56, 53.44], [-6.93, -0.63, 51.74], [-4.22, -0.27, 50.12], [-5.47, -2.59, 48.14], [-6.79, -0.54, 46.49], [-4.21, -0.33, 43.5], [-5.42, -2.63, 41.84], [-6.74, -0.58, 39.87], [-4.4, -0.34, 38.24], [-5.27, -2.56, 36.54], [-6.93, -0.63, 34.84], [-4.19, -0.2, 33.15], [-5.49, -2.54, 31.17], [-6.86, -0.47, 29.64], [-8.06, 1.35, 60.43], [-9.31, -0.97, 58.77], [-6.35, -4.88, 56.8], [-4.07, -4.64, 55.14], [-9.22, -0.84, 53.44], [-6.6, -4.93, 51.74], [-8.17, 1.45, 50.12], [-9.43, -0.87, 48.14], [-6.47, -4.84, 46.49], [-8.16, 1.39, 43.5], [-9.38, -0.92, 41.84], [-6.41, -4.88, 39.87], [-4.07, -4.64, 38.24], [-9.22, -0.84, 36.54], [-6.6, -4.93, 34.84], [-8.15, 1.51, 33.28], [-9.41, -0.79, 31.33], [-6.45, -4.77, 29.52], [-11.03, -9.83, 60.43], [-1.73, -0.11, 58.77], [-3.05, 1.99, 56.8], [-11.32, -9.8, 55.14], [-1.65, 0.02, 53.44], [-3.31, 1.95, 51.74], [-11.14, -9.73, 50.12], [-1.85, -0.01, 48.14], [-3.17, 2.04, 46.49], [-11.13, -9.78, 43.5], [-1.8, -0.06, 41.84], [-3.11, 2.0, 39.87], [-11.32, -9.8, 38.24], [-1.65, 0.02, 36.54], [-3.31, 1.95, 34.84], [-11.09, -9.66, 33.19], [-1.97, 0.03, 31.22], [-3.32, 2.02, 29.53], [-4.43, 3.93, 60.43], [-5.68, 1.61, 58.77], [-2.72, -2.31, 56.8], [-4.72, 3.96, 55.14], [-5.6, 1.74, 53.44], [-2.98, -2.35, 51.74], [-4.54, 4.03, 50.12], [-5.8, 1.71, 48.14], [-2.84, -2.26, 46.49], [-4.54, 3.97, 43.5], [-5.75, 1.66, 41.84], [-2.79, -2.3, 39.87], [-4.72, 3.96, 38.24], [-5.6, 1.74, 36.54], [-2.98, -2.35, 34.84], [-4.5, 4.09, 33.19], [-5.8, 1.79, 31.21], [-2.82, -2.12, 29.49]], "largest_force_eV_per_A": 0.072}, "run_times": ["structure search with the learned potential PET-MAD and D3 (246 atoms): 323 s on 16 vCPUs (AMD EPYC).", "r²SCAN+rVV10 potentials and edges of a bulk crystal in our DFT code, 2 runs (9 to 20 atoms): 6 to 9 s each on 16 vCPUs (AMD EPYC).", "HSE06 band edges of a bulk crystal in our DFT code (20 atoms): 10 s on 60 vCPUs (AMD EPYC).", "HSE06 band edges of a bulk crystal in our DFT code (9 atoms): 17 s on 16 vCPUs (AMD EPYC).", "r²SCAN+rVV10 relaxation of a slab in our DFT code, 3 runs (120 to 246 atoms): 70 to 1,093 s each on 16 vCPUs (AMD EPYC).", "r²SCAN+rVV10 single point of a slab in our DFT code (246 atoms): 606 s on 60 vCPUs (Intel Xeon).", "r²SCAN+rVV10 single point of a slab in our DFT code, 2 runs (120 to 126 atoms): 97 to 335 s each on 16 vCPUs (AMD EPYC)."]}